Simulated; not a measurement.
{"material": "I-42d CuInSe₂(101) on Pnma AlO₂H(100)", "family": "junctions of semiconductors and insulators", "design": {"substrate": "AlO2H", "film": "CuInSe2", "fit": 1}, "method": "One abrupt interface between two stoichiometric slabs in vacuum, at 0 K, with the film strained to the substrate. Indices are on the axes of each space group's standard setting. Each crystal was relaxed beforehand in r²SCAN+rVV10 in VASP. The learned potential PET-MAD ranked its faces and endings, and with D3 chose the arrangement, and but for magnetic metals and some other magnets set the film's thinning and inner displacements and each slab's far face, which DFT holds as they are. r²SCAN+rVV10 in our DFT code (PAW, 480 eV, dipole correction) relaxed up to 6 Å on each side of the interface, and the same atoms of each slab alone, for up to three pairs of endings. The values are those of the pair with the highest work of separation less the cost of its two cuts, which is the potential's less what the bare slabs gain in DFT. Band edges are those of the unstrained bulk crystals in HSE06, plus any spin–orbit shift from r²SCAN in VASP, lined up by the atoms' potentials in each slab's middle, and followed to the interface along any field there.", "check_against_measurements": {"summary": "The valence offsets were compared with published measurements on 103 pairs, whatever face was measured, and the conduction offsets on 40, many of them derived from measured gaps. They were 0.91 and 0.93 eV off (root mean square). Half of the valence offsets were within 0.38 eV, but 19 missed by over 1 eV, and the worst by 3.9 eV. Sorted afterwards, those with a face that is said to be made neutral by a partly filled plane, or with a warning of a field, did no better than predicting no change, and those with a gap of over 6 eV were about 1.2 eV off. The work and the dipole are unchecked. About a fifth of the library was added after this comparison: most of its magnets, ordered alloys and semimetals, every crystal of over 24 atoms, and those with Pr, Nd or a noble gas.", "properties": {"valence offset": {"bar": "missed, with a mean error in a change of 0.92 eV, against a bar of 0.35 and 1.76 for predicting no change", "least_change_taken_as_resolved": "0.95 eV"}, "conduction offset": {"bar": "missed, with a mean error in a change of 0.70 eV, against a bar of 0.35 and 1.42 for predicting no change", "least_change_taken_as_resolved": "0.95 eV"}}}, "known_limit": "Our DFT code often warns that a k-mesh, which is shifted off Γ, lacks the crystal's symmetry. For 107 bulk crystals with that warning, the HSE06 gaps were within 0.1 eV of VASP's. Its effect on the slabs is untested.", "warnings": ["Nothing tests how far the two crystals would react in time, or whether this interface could be grown. Other faces, endings or oxygen contents can give very different values."], "caution": "Some of these results are doubtful; see the notes after them.", "substrate": {"formula": "AlO2H", "space_group": "Pnma", "lattice_lengths_A": [9.377, 2.834, 4.359], "face": "(100)", "cells_in_the_ending": 1, "outer_planes_before_relaxing": "O, H at 0.3 Å, Al at 0.8 Å, O at 1.4 Å", "on_the_relaxed_bare_face": "each element's outermost atom lies at a depth of 0.0 Å for H, 0.4 Å for O and 1.5 Å for Al", "hse06_gap_eV": 7.85, "r2scan_rvv10_gap_without_spin_orbit_coupling_eV": 6.74, "spin_orbit_coupling_included": false, "bare_ionisation_energy_eV": 7.74, "bare_electron_affinity_eV": -0.11}, "film": {"formula": "CuInSe2", "space_group": "I-42d", "lattice_lengths_A": [5.786, 5.786, 11.613], "face": "(101)", "cells_in_the_ending": 1, "outer_planes_before_relaxing": "Se, In at 0.8 Å, Se at 1.5 Å, In at 2.1 Å", "on_the_relaxed_bare_face": "each element's outermost atom lies at a depth of 0.0 Å for Se, 1.4 Å for In and 3.2 Å for Cu", "note": "The lattice lengths are the unstrained crystal's, and the bare levels the strained film's.", "hse06_gap_eV": 0.74, "r2scan_rvv10_gap_without_spin_orbit_coupling_eV": 0.03, "spin_orbit_coupling_included": true, "bare_ionisation_energy_eV": 5.65, "bare_electron_affinity_eV": 4.9}, "fit": "2 cells of CuInSe₂(101) on 6 of AlO₂H(100), with [010] along [010], in 74.1 Å² and 272 atoms; the film is strained by +0.8% and −2.0% in the plane and +0.9% along its normal", "values": {"valence_offset_eV": 2.71, "conduction_offset_eV": -4.4, "work_of_separation_J_per_m2": 0.23, "shortest_distance_across_A": 2.39, "interface_dipole_eV": 0.61, "alignment": "straddling (type I), with the lower conduction edge in CuInSe₂ and the higher valence edge in CuInSe₂"}, "standard_errors": {"work_of_separation_J_per_m2": 0.01, "valence_offset_eV": 0.04, "conduction_offset_eV": 0.04, "shortest_distance_across_A": 0.14}, "definitions": {"valence_offset_eV": "The film's valence edge less the substrate's.", "conduction_offset_eV": "The film's conduction edge less the substrate's.", "work_of_separation_J_per_m2": "The energy to part the interface into two relaxed slabs, with the film still strained.", "shortest_distance_across_A": "The shortest distance between an atom of the substrate and one of the film.", "interface_dipole_eV": "How far joining raises the film's levels against the substrate's, from where a common vacuum level puts them.", "standard_errors": "Rough allowances for tied endings, a field in a slab, charge in r²SCAN's bands or a semimetal's gap on the k-mesh. They aren't statistical, and leave out the method's own error."}, "search": ["the learned potential PET-MAD, with D3's dispersion, relaxed 32 placings of 2 pairs of endings, and has a work of separation of 0.22 J/m² for this one", "AlO₂H ends, before relaxing and in one cell of its face, in O, H at 0.3 Å, Al at 0.8 Å, O at 1.4 Å", "CuInSe₂ ends, before relaxing and in one cell of its face, in Se, In at 0.8 Å, Se at 1.5 Å, In at 2.1 Å"], "other_endings": ["in the same DFT with CuInSe₂ ending in Cu, Se at 0.6 Å, Cu at 1.3 Å, Se at 1.8 Å, which ranks 0.01 J/m² behind: valence offset +2.78 eV, conduction offset −4.33 eV, dipole +0.61 eV and work of separation 0.22 J/m², with a bare ionisation energy of 5.57 eV for CuInSe₂ and Cu–O nearest across (its joined cell's furthest atom, of H, moved 1.37 Å; less sure, for a rearranged joined cell and a rearranged bare slab)", "another pair of endings ties with the first, in this ranking or in the potential's alone, so its values could have come first"], "bonding": "shortest distance across 2.39 Å (In–O, the film's atom first); contacts within 1.17 times their covalent radii and 0.7 Å of both atoms' shortest: In–O 1.3 per nm² at 2.39 Å", "structure": {"cell_A": [[5.668, 0.0, 0.0], [0.0, 13.078, 0.0], [0.0, 0.0, 60.48]], "symbols": "O H Al O O Al H O O H Al O O Al H O O H Al O O Al H O O H Al O O Al H O O H Al O O Al H O O H Al O O Al H O O H Al O O Al H O O H Al O O Al H O O H Al O O Al H O O H Al O O Al H O O H Al O O Al H O O H Al O O Al H O O H Al O O Al H O O H Al O O Al H O O H Al O O Al H O O H Al O O Al H O O H Al O O Al H O O H Al O O Al H O O H Al O O Al H O O H Al O O Al H O O H Al O O Al H O O H Al O O Al H O O H Al O O Al H O O H Al O O Al H O Cu Se Cu Se In Se In Se Cu Se Cu Se In Se In Se Cu Se Cu Se In Se In Se Cu Se Cu Se In Se In Se Cu Se Cu Se In Se In Se Cu Se Cu Se In Se In Se Cu Se Cu Se In Se In Se Cu Se Cu Se In Se In Se Cu Se Cu Se In Se In Se Cu Se Cu Se In Se In Se", "substrate_atoms": 192, "positions_from_the_learned_potential_A": [[0.71, 0.56, 7.69], [0.71, 1.53, 7.65], [2.13, 4.17, 8.69], [0.71, 3.04, 9.1], [2.13, 0.9, 10.13], [0.71, 1.98, 10.6], [2.12, 3.99, 11.14], [2.13, 3.04, 11.46], [0.71, 1.31, 12.48], [0.71, 0.37, 12.82], [2.13, 2.38, 13.31], [0.71, 3.46, 13.83], [2.13, 1.28, 14.8], [0.71, 0.2, 15.32], [2.13, 2.55, 15.81], [2.13, 3.49, 16.15], [0.71, 0.87, 17.17], [0.71, 1.81, 17.51], [2.13, 4.16, 18.0], [0.71, 3.08, 18.52], [2.13, 0.9, 19.49], [0.71, 1.98, 20.01], [2.13, 3.99, 20.5], [2.13, 3.05, 20.84], [0.71, 1.32, 21.86], [0.7, 0.37, 22.17], [2.12, 2.38, 22.7], [0.71, 3.45, 23.22], [2.13, 1.33, 24.22], [0.71, 0.18, 24.6], [2.15, 2.71, 25.4], [2.15, 3.66, 25.61], [0.71, 4.92, 7.69], [0.71, 5.89, 7.65], [2.13, 8.53, 8.69], [0.71, 7.4, 9.1], [2.13, 5.26, 10.13], [0.71, 6.34, 10.6], [2.12, 8.35, 11.14], [2.13, 7.4, 11.46], [0.71, 5.67, 12.48], [0.71, 4.73, 12.82], [2.13, 6.74, 13.31], [0.71, 7.82, 13.83], [2.13, 5.64, 14.8], [0.71, 4.56, 15.32], [2.13, 6.91, 15.81], [2.13, 7.85, 16.15], [0.71, 5.23, 17.17], [0.71, 6.17, 17.51], [2.13, 8.52, 18.0], [0.71, 7.44, 18.52], [2.13, 5.26, 19.49], [0.71, 6.34, 20.01], [2.13, 8.35, 20.5], [2.13, 7.41, 20.84], [0.71, 5.68, 21.89], [0.71, 4.73, 22.21], [2.13, 6.74, 22.75], [0.71, 7.79, 23.25], [2.14, 5.64, 24.23], [0.74, 4.55, 24.69], [2.1, 7.42, 26.12], [2.12, 8.3, 25.72], [0.71, 9.28, 7.69], [0.71, 10.25, 7.65], [2.13, 12.89, 8.69], [0.71, 11.76, 9.1], [2.13, 9.62, 10.13], [0.71, 10.7, 10.6], [2.12, 12.71, 11.14], [2.13, 11.76, 11.46], [0.71, 10.03, 12.48], [0.71, 9.09, 12.82], [2.13, 11.1, 13.31], [0.71, 12.18, 13.83], [2.13, 10.0, 14.8], [0.71, 8.92, 15.32], [2.13, 11.27, 15.81], [2.13, 12.21, 16.15], [0.71, 9.59, 17.17], [0.71, 10.53, 17.51], [2.13, 12.87, 18.0], [0.71, 11.8, 18.52], [2.13, 9.62, 19.49], [0.71, 10.69, 20.01], [2.13, 12.71, 20.5], [2.13, 11.77, 20.84], [0.71, 10.03, 21.85], [0.7, 9.09, 22.17], [2.12, 11.1, 22.69], [0.7, 12.19, 23.15], [2.12, 10.05, 24.19], [0.7, 8.94, 24.65], [2.11, 11.46, 25.38], [2.1, 12.43, 25.5], [3.54, 0.56, 7.69], [3.54, 1.53, 7.65], [4.96, 4.17, 8.69], [3.54, 3.04, 9.1], [4.96, 0.9, 10.13], [3.54, 1.98, 10.6], [4.96, 3.99, 11.14], [4.96, 3.04, 11.46], [3.54, 1.31, 12.48], [3.54, 0.37, 12.82], [4.96, 2.38, 13.31], [3.54, 3.46, 13.83], [4.96, 1.28, 14.8], [3.54, 0.2, 15.32], [4.96, 2.55, 15.81], [4.96, 3.49, 16.15], [3.54, 0.87, 17.17], [3.54, 1.81, 17.51], [4.96, 4.16, 18.0], [3.54, 3.08, 18.52], [4.96, 0.9, 19.49], [3.54, 1.98, 20.01], [4.96, 3.99, 20.5], [4.96, 3.05, 20.84], [3.54, 1.32, 21.85], [3.54, 0.37, 22.16], [4.96, 2.39, 22.68], [3.55, 3.44, 23.19], [4.95, 1.33, 24.18], [3.53, 0.18, 24.6], [4.93, 2.64, 25.36], [4.93, 3.56, 25.74], [3.54, 4.92, 7.69], [3.54, 5.89, 7.65], [4.96, 8.53, 8.69], [3.54, 7.4, 9.1], [4.96, 5.26, 10.13], [3.54, 6.34, 10.6], [4.96, 8.35, 11.14], [4.96, 7.4, 11.46], [3.54, 5.67, 12.48], [3.54, 4.73, 12.82], [4.96, 6.74, 13.31], [3.54, 7.82, 13.83], [4.96, 5.64, 14.8], [3.54, 4.56, 15.32], [4.96, 6.91, 15.81], [4.96, 7.85, 16.15], [3.54, 5.23, 17.17], [3.54, 6.17, 17.51], [4.96, 8.52, 18.0], [3.54, 7.44, 18.52], [4.96, 5.26, 19.49], [3.54, 6.34, 20.01], [4.96, 8.35, 20.5], [4.96, 7.41, 20.84], [3.55, 5.68, 21.88], [3.54, 4.73, 22.19], [4.96, 6.72, 22.77], [3.55, 7.8, 23.25], [4.96, 5.58, 24.26], [3.52, 4.52, 24.63], [4.99, 7.59, 26.35], [4.96, 8.32, 25.72], [3.54, 9.28, 7.69], [3.54, 10.25, 7.65], [4.96, 12.89, 8.69], [3.54, 11.76, 9.1], [4.96, 9.62, 10.13], [3.54, 10.7, 10.6], [4.96, 12.71, 11.14], [4.96, 11.76, 11.46], [3.54, 10.03, 12.48], [3.54, 9.09, 12.82], [4.96, 11.1, 13.31], [3.54, 12.18, 13.83], [4.96, 10.0, 14.8], [3.54, 8.92, 15.32], [4.96, 11.27, 15.81], [4.96, 12.21, 16.15], [3.54, 9.59, 17.17], [3.54, 10.53, 17.51], [4.96, 12.87, 18.0], [3.54, 11.8, 18.52], [4.96, 9.62, 19.49], [3.54, 10.69, 20.01], [4.96, 12.71, 20.5], [4.96, 11.77, 20.84], [3.54, 10.03, 21.85], [3.55, 9.09, 22.17], [4.96, 11.1, 22.7], [3.54, 12.19, 23.16], [4.96, 10.02, 24.15], [3.55, 8.94, 24.65], [4.91, 11.87, 26.21], [4.96, 12.63, 25.62], [5.0, 8.04, 52.04], [0.93, 9.43, 52.83], [5.28, 10.71, 51.44], [0.61, 0.03, 51.26], [2.04, 8.72, 50.61], [3.67, 10.63, 49.77], [2.13, 12.66, 49.19], [0.75, 8.12, 48.39], [4.99, 9.98, 47.88], [0.56, 11.95, 47.23], [2.16, 7.37, 46.58], [3.58, 9.26, 46.07], [2.16, 11.3, 45.28], [3.76, 0.17, 44.62], [4.99, 8.67, 43.96], [0.74, 10.71, 43.16], [4.99, 12.59, 42.66], [3.39, 8.01, 42.01], [2.16, 9.98, 41.35], [3.58, 11.86, 40.85], [4.99, 7.36, 40.05], [0.92, 9.31, 39.39], [4.99, 11.27, 38.74], [0.74, 0.23, 37.93], [2.16, 8.65, 37.43], [3.39, 10.61, 36.78], [2.16, 12.58, 36.12], [0.74, 7.92, 35.62], [4.99, 9.96, 34.82], [0.92, 11.92, 34.16], [2.16, 7.33, 33.51], [3.54, 9.38, 32.75], [2.23, 11.33, 32.2], [3.4, 0.24, 31.56], [4.85, 8.51, 30.93], [0.54, 10.53, 30.68], [5.12, 12.72, 29.64], [3.83, 7.83, 28.89], [2.59, 9.96, 29.31], [3.33, 11.95, 28.04], [2.17, 1.5, 52.04], [3.76, 2.89, 52.83], [2.44, 4.17, 51.44], [3.44, 6.57, 51.26], [4.88, 2.18, 50.61], [0.84, 4.09, 49.77], [4.97, 6.12, 49.19], [3.59, 1.58, 48.39], [2.16, 3.45, 47.88], [3.39, 5.41, 47.23], [4.99, 0.83, 46.58], [0.74, 2.72, 46.07], [4.99, 4.76, 45.28], [0.92, 6.71, 44.62], [2.16, 2.13, 43.96], [3.58, 4.17, 43.16], [2.16, 6.05, 42.66], [0.56, 1.47, 42.01], [4.99, 3.44, 41.35], [0.74, 5.32, 40.85], [2.16, 0.82, 40.05], [3.76, 2.78, 39.39], [2.16, 4.73, 38.74], [3.58, 6.77, 37.93], [4.99, 2.11, 37.43], [0.56, 4.07, 36.78], [4.99, 6.04, 36.12], [3.58, 1.38, 35.62], [2.16, 3.42, 34.82], [3.76, 5.38, 34.16], [4.99, 0.79, 33.51], [0.75, 2.82, 32.67], [4.91, 4.64, 32.11], [0.57, 6.62, 31.59], [2.03, 2.11, 30.71], [3.6, 3.9, 30.18], [2.16, 6.0, 29.61], [0.97, 1.49, 28.63], [5.23, 3.58, 28.05], [0.63, 5.83, 27.56]], "relaxed_positions_A": [[0.71, 0.56, 7.69], [0.71, 1.53, 7.65], [2.13, 4.17, 8.69], [0.71, 3.04, 9.1], [2.13, 0.9, 10.13], [0.71, 1.98, 10.6], [2.12, 3.99, 11.14], [2.13, 3.04, 11.46], [0.71, 1.31, 12.48], [0.71, 0.37, 12.82], [2.13, 2.38, 13.31], [0.71, 3.46, 13.83], [2.13, 1.28, 14.8], [0.71, 0.2, 15.32], [2.13, 2.55, 15.81], [2.13, 3.49, 16.15], [0.71, 0.87, 17.17], [0.71, 1.81, 17.51], [2.13, 4.16, 18.0], [0.71, 3.08, 18.52], [2.13, 0.9, 19.49], [0.71, 1.98, 20.01], [2.13, 3.99, 20.5], [2.13, 3.05, 20.84], [0.71, 1.32, 21.85], [0.7, 0.36, 22.16], [2.12, 2.38, 22.71], [0.71, 3.44, 23.22], [2.13, 1.32, 24.22], [0.71, 0.18, 24.61], [2.15, 2.71, 25.43], [2.15, 3.67, 25.61], [0.71, 4.92, 7.69], [0.71, 5.89, 7.65], [2.13, 8.53, 8.69], [0.71, 7.4, 9.1], [2.13, 5.26, 10.13], [0.71, 6.34, 10.6], [2.12, 8.35, 11.14], [2.13, 7.4, 11.46], [0.71, 5.67, 12.48], [0.71, 4.73, 12.82], [2.13, 6.74, 13.31], [0.71, 7.82, 13.83], [2.13, 5.64, 14.8], [0.71, 4.56, 15.32], [2.13, 6.91, 15.81], [2.13, 7.85, 16.15], [0.71, 5.23, 17.17], [0.71, 6.17, 17.51], [2.13, 8.52, 18.0], [0.71, 7.44, 18.52], [2.13, 5.26, 19.49], [0.71, 6.34, 20.01], [2.13, 8.35, 20.5], [2.13, 7.41, 20.84], [0.7, 5.67, 21.88], [0.71, 4.73, 22.19], [2.13, 6.73, 22.75], [0.71, 7.79, 23.25], [2.14, 5.63, 24.22], [0.74, 4.54, 24.69], [2.1, 7.41, 26.12], [2.12, 8.28, 25.72], [0.71, 9.28, 7.69], [0.71, 10.25, 7.65], [2.13, 12.89, 8.69], [0.71, 11.76, 9.1], [2.13, 9.62, 10.13], [0.71, 10.7, 10.6], [2.12, 12.71, 11.14], [2.13, 11.76, 11.46], [0.71, 10.03, 12.48], [0.71, 9.09, 12.82], [2.13, 11.1, 13.31], [0.71, 12.18, 13.83], [2.13, 10.0, 14.8], [0.71, 8.92, 15.32], [2.13, 11.27, 15.81], [2.13, 12.21, 16.15], [0.71, 9.59, 17.17], [0.71, 10.53, 17.51], [2.13, 12.87, 18.0], [0.71, 11.8, 18.52], [2.13, 9.62, 19.49], [0.71, 10.69, 20.01], [2.13, 12.71, 20.5], [2.13, 11.77, 20.84], [0.71, 10.02, 21.85], [0.7, 9.08, 22.16], [2.12, 11.1, 22.69], [0.7, 12.18, 23.15], [2.13, 10.04, 24.18], [0.7, 8.93, 24.65], [2.11, 11.46, 25.42], [2.11, 12.43, 25.5], [3.54, 0.56, 7.69], [3.54, 1.53, 7.65], [4.96, 4.17, 8.69], [3.54, 3.04, 9.1], [4.96, 0.9, 10.13], [3.54, 1.98, 10.6], [4.96, 3.99, 11.14], [4.96, 3.04, 11.46], [3.54, 1.31, 12.48], [3.54, 0.37, 12.82], [4.96, 2.38, 13.31], [3.54, 3.46, 13.83], [4.96, 1.28, 14.8], [3.54, 0.2, 15.32], [4.96, 2.55, 15.81], [4.96, 3.49, 16.15], [3.54, 0.87, 17.17], [3.54, 1.81, 17.51], [4.96, 4.16, 18.0], [3.54, 3.08, 18.52], [4.96, 0.9, 19.49], [3.54, 1.98, 20.01], [4.96, 3.99, 20.5], [4.96, 3.05, 20.84], [3.54, 1.31, 21.85], [3.55, 0.37, 22.16], [4.96, 2.38, 22.68], [3.55, 3.44, 23.19], [4.96, 1.32, 24.18], [3.53, 0.17, 24.6], [4.93, 2.64, 25.36], [4.94, 3.57, 25.72], [3.54, 4.92, 7.69], [3.54, 5.89, 7.65], [4.96, 8.53, 8.69], [3.54, 7.4, 9.1], [4.96, 5.26, 10.13], [3.54, 6.34, 10.6], [4.96, 8.35, 11.14], [4.96, 7.4, 11.46], [3.54, 5.67, 12.48], [3.54, 4.73, 12.82], [4.96, 6.74, 13.31], [3.54, 7.82, 13.83], [4.96, 5.64, 14.8], [3.54, 4.56, 15.32], [4.96, 6.91, 15.81], [4.96, 7.85, 16.15], [3.54, 5.23, 17.17], [3.54, 6.17, 17.51], [4.96, 8.52, 18.0], [3.54, 7.44, 18.52], [4.96, 5.26, 19.49], [3.54, 6.34, 20.01], [4.96, 8.35, 20.5], [4.96, 7.41, 20.84], [3.55, 5.68, 21.87], [3.54, 4.73, 22.17], [4.96, 6.71, 22.77], [3.55, 7.79, 23.25], [4.96, 5.58, 24.26], [3.52, 4.52, 24.63], [4.99, 7.57, 26.33], [4.97, 8.32, 25.72], [3.54, 9.28, 7.69], [3.54, 10.25, 7.65], [4.96, 12.89, 8.69], [3.54, 11.76, 9.1], [4.96, 9.62, 10.13], [3.54, 10.7, 10.6], [4.96, 12.71, 11.14], [4.96, 11.76, 11.46], [3.54, 10.03, 12.48], [3.54, 9.09, 12.82], [4.96, 11.1, 13.31], [3.54, 12.18, 13.83], [4.96, 10.0, 14.8], [3.54, 8.92, 15.32], [4.96, 11.27, 15.81], [4.96, 12.21, 16.15], [3.54, 9.59, 17.17], [3.54, 10.53, 17.51], [4.96, 12.87, 18.0], [3.54, 11.8, 18.52], [4.96, 9.62, 19.49], [3.54, 10.69, 20.01], [4.96, 12.71, 20.5], [4.96, 11.77, 20.84], [3.54, 10.03, 21.85], [3.55, 9.09, 22.16], [4.96, 11.09, 22.7], [3.55, 12.18, 23.16], [4.96, 10.0, 24.14], [3.55, 8.93, 24.66], [4.92, 11.86, 26.21], [4.96, 12.63, 25.63], [4.99, 8.03, 52.07], [0.91, 9.42, 52.85], [5.26, 10.71, 51.47], [0.59, 0.03, 51.29], [2.03, 8.72, 50.64], [3.66, 10.63, 49.8], [2.12, 12.66, 49.22], [0.74, 8.12, 48.42], [4.98, 9.98, 47.91], [0.55, 11.95, 47.26], [2.15, 7.37, 46.61], [3.56, 9.26, 46.1], [2.14, 11.3, 45.3], [3.74, 0.17, 44.64], [4.98, 8.67, 43.99], [0.73, 10.71, 43.19], [4.98, 12.58, 42.68], [3.38, 8.01, 42.03], [2.15, 9.97, 41.38], [3.56, 11.86, 40.88], [4.98, 7.36, 40.08], [0.91, 9.31, 39.42], [4.98, 11.27, 38.77], [0.73, 0.23, 37.96], [2.14, 8.65, 37.46], [3.38, 10.61, 36.81], [2.15, 12.57, 36.15], [0.73, 7.92, 35.65], [4.98, 9.96, 34.85], [0.91, 11.91, 34.19], [2.15, 7.33, 33.54], [3.53, 9.37, 32.77], [2.2, 11.31, 32.23], [3.39, 0.21, 31.59], [4.87, 8.49, 30.95], [0.51, 10.53, 30.69], [5.1, 12.72, 29.65], [3.82, 7.8, 28.93], [2.61, 9.95, 29.4], [3.35, 11.87, 28.03], [2.15, 1.5, 52.07], [3.75, 2.89, 52.85], [2.43, 4.17, 51.47], [3.43, 6.57, 51.29], [4.86, 2.18, 50.64], [0.82, 4.09, 49.8], [4.95, 6.12, 49.22], [3.57, 1.58, 48.42], [2.14, 3.44, 47.91], [3.38, 5.41, 47.26], [4.98, 0.83, 46.61], [0.73, 2.72, 46.1], [4.98, 4.76, 45.3], [0.91, 6.71, 44.64], [2.15, 2.13, 43.99], [3.57, 4.17, 43.19], [2.14, 6.05, 42.68], [0.55, 1.47, 42.03], [4.98, 3.43, 41.38], [0.73, 5.32, 40.88], [2.14, 0.82, 40.08], [3.74, 2.77, 39.42], [2.15, 4.73, 38.77], [3.57, 6.77, 37.96], [4.98, 2.11, 37.46], [0.55, 4.07, 36.81], [4.98, 6.04, 36.15], [3.56, 1.38, 35.65], [2.14, 3.42, 34.85], [3.74, 5.37, 34.19], [4.98, 0.79, 33.54], [0.74, 2.82, 32.69], [4.89, 4.63, 32.15], [0.55, 6.61, 31.63], [2.03, 2.07, 30.75], [3.59, 3.88, 30.23], [2.15, 5.97, 29.66], [0.98, 1.47, 28.65], [5.22, 3.56, 28.1], [0.63, 5.8, 27.6]], "largest_force_eV_per_A": 0.107}, "notes_on_the_results": {"warnings": ["r²SCAN all but closes CuInSe₂'s gap, so its edges are less sure.", "The joined cell has rearranged, moving an atom of H in AlO₂H by 1.3 Å, and another search could end elsewhere."]}, "run_times": ["structure search with the learned potential PET-MAD and D3 (272 atoms): 951 s on 16 vCPUs (AMD EPYC).", "r²SCAN+rVV10 potentials and edges of a bulk crystal in our DFT code, 2 runs (8 to 16 atoms): 8 to 10 s each on 16 vCPUs (AMD EPYC).", "HSE06 band edges of a bulk crystal in our DFT code, 2 runs (8 to 16 atoms): 5 to 13 s each on 16 vCPUs (AMD EPYC).", "r²SCAN+rVV10 relaxation of a slab in our DFT code, 5 runs (80 to 272 atoms): 132 to 3,106 s each on 16 vCPUs (Intel Xeon).", "r²SCAN+rVV10 single point of a slab in our DFT code, 5 runs (80 to 272 atoms): 49 to 821 s each on 16 vCPUs (AMD EPYC, Intel Xeon)."]}